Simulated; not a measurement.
{"material": "P-4m2 Ga₂AsP(100) [zincblende (110)] on I-42d CuGaS₂(101)", "family": "junctions of semiconductors and insulators", "design": {"substrate": "CuGaS2", "film": "Ga2AsP", "fit": 1}, "method": "One abrupt interface between two stoichiometric slabs in vacuum, at 0 K, with the film strained to the substrate. Indices are on the axes of each space group's standard setting. Each crystal was relaxed beforehand in r²SCAN+rVV10 in VASP. The learned potential PET-MAD ranked its faces and endings, and with D3 chose the arrangement, and but for magnetic metals and some other magnets set the film's thinning and inner displacements and each slab's far face, which DFT holds as they are. r²SCAN+rVV10 in our DFT code (PAW, 480 eV, dipole correction) relaxed up to 6 Å on each side of the interface, and the same atoms of each slab alone, for up to three pairs of endings. The values are those of the pair with the highest work of separation less the cost of its two cuts, which is the potential's less what the bare slabs gain in DFT. Band edges are those of the unstrained bulk crystals in HSE06, plus any spin–orbit shift from r²SCAN in VASP, lined up by the atoms' potentials in each slab's middle, and followed to the interface along any field there.", "check_against_measurements": {"summary": "The valence offsets were compared with published measurements on 103 pairs, whatever face was measured, and the conduction offsets on 40, many of them derived from measured gaps. They were 0.91 and 0.93 eV off (root mean square). Half of the valence offsets were within 0.38 eV, but 19 missed by over 1 eV, and the worst by 3.9 eV. Sorted afterwards, those with a face that is said to be made neutral by a partly filled plane, or with a warning of a field, did no better than predicting no change, and those with a gap of over 6 eV were about 1.2 eV off. The work and the dipole are unchecked. About a fifth of the library was added after this comparison: most of its magnets, ordered alloys and semimetals, every crystal of over 24 atoms, and those with Pr, Nd or a noble gas.", "properties": {"valence offset": {"bar": "missed, with a mean error in a change of 0.92 eV, against a bar of 0.35 and 1.76 for predicting no change", "least_change_taken_as_resolved": "0.95 eV"}, "conduction offset": {"bar": "missed, with a mean error in a change of 0.70 eV, against a bar of 0.35 and 1.42 for predicting no change", "least_change_taken_as_resolved": "0.95 eV"}}}, "known_limit": "Our DFT code often warns that a k-mesh, which is shifted off Γ, lacks the crystal's symmetry. For 107 bulk crystals with that warning, the HSE06 gaps were within 0.1 eV of VASP's. Its effect on the slabs is untested.", "warnings": ["Under this face, Ga₂AsP's ordered cell has planes with unlike shares of As and P, where a random alloy's are alike. So its bare levels and the values belong to this ordering and ending, and needn't be the alloy's.", "Ga₂AsP is a small ordered cell, which stands for a crystal whose mixed atoms are usually disordered. Its gap and band edges may differ from a random one's by a few tenths of an eV.", "Nothing tests how far the two crystals would react in time, or whether this interface could be grown. Other faces, endings or oxygen contents can give very different values."], "substrate": {"formula": "CuGaS2", "space_group": "I-42d", "lattice_lengths_A": [5.306, 5.306, 10.462], "face": "(101)", "cells_in_the_ending": 1, "outer_planes_before_relaxing": "S, Ga at 0.6 Å, S at 1.2 Å, Ga at 1.8 Å", "on_the_relaxed_bare_face": "each element's outermost atom lies at a depth of 0.0 Å for S, 1.1 Å for Ga and 2.9 Å for Cu", "hse06_gap_eV": 2.18, "r2scan_rvv10_gap_without_spin_orbit_coupling_eV": 1.28, "spin_orbit_coupling_included": true, "bare_ionisation_energy_eV": 6.1, "bare_electron_affinity_eV": 3.92}, "film": {"formula": "Ga2AsP", "space_group": "P-4m2", "lattice_lengths_A": [3.912, 3.912, 5.561], "face": "(100)", "cells_in_the_ending": 1, "outer_planes_before_relaxing": "GaP, GaAs at 2.0 Å", "on_the_relaxed_bare_face": "each element's outermost atom lies at a depth of 0.0 Å for P, 0.5 Å for Ga and 2.2 Å for As", "note": "The lattice lengths are the unstrained crystal's, and the bare levels the strained film's.", "hse06_gap_eV": 1.76, "r2scan_rvv10_gap_without_spin_orbit_coupling_eV": 1.45, "spin_orbit_coupling_included": true, "bare_ionisation_energy_eV": 5.34, "bare_electron_affinity_eV": 3.58}, "fit": "3 cells of Ga₂AsP(100) on 2 of CuGaS₂(101), with [001] along [010], in 62.2 Å² and 152 atoms; the film is strained by −0.1% and −4.6% in the plane and +1.9% along its normal", "values": {"valence_offset_eV": 0.42, "conduction_offset_eV": -0.0, "work_of_separation_J_per_m2": 0.77, "shortest_distance_across_A": 2.15, "interface_dipole_eV": -0.35, "alignment": "between types I and II, as the two conduction edges are nearly level"}, "standard_errors": {"work_of_separation_J_per_m2": 0.02, "valence_offset_eV": 0.06, "conduction_offset_eV": 0.06, "interface_dipole_eV": 0.15, "shortest_distance_across_A": 0.02}, "definitions": {"valence_offset_eV": "The film's valence edge less the substrate's.", "conduction_offset_eV": "The film's conduction edge less the substrate's.", "work_of_separation_J_per_m2": "The energy to part the interface into two relaxed slabs, with the film still strained.", "shortest_distance_across_A": "The shortest distance between an atom of the substrate and one of the film.", "interface_dipole_eV": "How far joining raises the film's levels against the substrate's, from where a common vacuum level puts them.", "standard_errors": "Rough allowances for tied endings, a field in a slab, charge in r²SCAN's bands or a semimetal's gap on the k-mesh. They aren't statistical, and leave out the method's own error."}, "search": ["the learned potential PET-MAD, with D3's dispersion, relaxed 128 placings of 4 pairs of endings, and has a work of separation of 0.71 J/m² for this one", "CuGaS₂ ends, before relaxing and in one cell of its face, in S, Ga at 0.6 Å, S at 1.2 Å, Ga at 1.8 Å", "Ga₂AsP ends, before relaxing and in one cell of its face, in GaP, GaAs at 2.0 Å", "Ga₂AsP's indices are on its ordered cell's axes, and its (100) is the (110) face of its parent zincblende"], "other_endings": ["in the same DFT with CuGaS₂ ending in Cu, S at 0.6 Å, Cu at 1.2 Å, S at 1.8 Å, which ranks 0.04 J/m² behind: valence offset +0.54 eV, conduction offset +0.12 eV, dipole −0.04 eV and work of separation 0.73 J/m², with a bare ionisation energy of 5.91 eV for CuGaS₂ and P–Cu nearest across (its joined cell's furthest atom, of Cu, moved 1.32 Å; less sure, for a rearranged joined cell)", "in the same DFT with Ga₂AsP ending in GaAs, GaP at 2.0 Å, which ranks 0.20 J/m² behind: valence offset +0.24 eV, conduction offset −0.18 eV, dipole −0.52 eV and work of separation 0.57 J/m², with a bare ionisation energy of 5.34 eV for Ga₂AsP and As–S nearest across (its joined cell's furthest atom, of S, moved 0.49 Å)", "another pair of endings ties with the first, in this ranking or in the potential's alone, so its values could have come first"], "bonding": "shortest distance across 2.15 Å (P–S, the film's atom first); contacts within 1.17 times their covalent radii and 0.7 Å of both atoms' shortest: P–S 1.6 per nm² at 2.15 Å, Ga–S 3.2 per nm² at 2.34–2.60 Å, P–Ga 1.6 per nm² at 2.37 Å, Ga–Ga 1.6 per nm² at 2.45 Å", "structure": {"cell_A": [[5.306, 0.0, 0.0], [0.0, 11.731, 0.0], [0.0, 0.0, 60.48]], "symbols": "Cu S Cu S Ga S Ga S Cu S Cu S Ga S Ga S Cu S Cu S Ga S Ga S Cu S Cu S Ga S Ga S Cu S Cu S Ga S Ga S Cu S Cu S Ga S Ga S Cu S Cu S Ga S Ga S Cu S Cu S Ga S Ga S Cu S Cu S Ga S Ga S Cu S Cu S Ga S Ga S Ga As Ga P Ga As Ga P Ga As Ga P Ga As Ga P Ga As Ga P Ga As Ga P Ga As Ga P Ga As Ga P Ga As Ga P Ga As Ga P Ga As Ga P Ga As Ga P Ga As Ga P Ga As Ga P Ga As Ga P Ga As Ga P Ga As Ga P Ga As Ga P", "substrate_atoms": 80, "positions_from_the_learned_potential_A": [[2.58, 6.13, 7.47], [3.66, 1.56, 6.92], [5.0, 2.85, 8.12], [4.07, 4.95, 8.42], [2.74, 0.96, 8.88], [1.36, 2.68, 9.58], [2.65, 4.49, 10.17], [3.97, 0.38, 10.75], [0.0, 2.14, 11.33], [3.98, 3.9, 11.93], [0.0, 5.66, 12.52], [1.33, 1.56, 13.11], [2.65, 3.33, 13.71], [1.32, 5.1, 14.3], [0.0, 1.0, 14.89], [3.98, 2.77, 15.48], [0.0, 4.53, 16.07], [1.33, 0.43, 16.66], [2.65, 2.2, 17.25], [1.33, 3.96, 17.84], [2.65, 5.73, 18.44], [3.98, 1.63, 19.03], [0.0, 3.4, 19.62], [3.98, 5.17, 20.21], [2.65, 1.07, 20.8], [1.33, 2.83, 21.4], [2.65, 4.6, 21.99], [3.98, 0.5, 22.58], [0.0, 2.27, 23.17], [3.98, 4.03, 23.76], [5.3, 5.81, 24.33], [1.29, 1.64, 24.99], [2.6, 3.43, 25.47], [1.35, 5.23, 26.06], [0.07, 1.07, 26.89], [3.98, 2.87, 27.21], [5.19, 4.76, 27.76], [1.43, 0.49, 28.74], [2.73, 2.42, 29.03], [0.96, 3.8, 29.5], [5.23, 0.27, 7.47], [1.01, 7.43, 6.92], [2.35, 8.72, 8.12], [1.42, 10.82, 8.42], [0.09, 6.82, 8.88], [4.01, 8.55, 9.58], [5.3, 10.35, 10.17], [1.32, 6.25, 10.75], [2.65, 8.0, 11.33], [1.33, 9.76, 11.93], [2.65, 11.53, 12.52], [3.98, 7.43, 13.11], [0.0, 9.2, 13.71], [3.98, 10.96, 14.3], [2.65, 6.86, 14.89], [1.33, 8.63, 15.48], [2.65, 10.4, 16.07], [3.98, 6.3, 16.66], [0.0, 8.06, 17.25], [3.98, 9.83, 17.84], [0.0, 11.6, 18.44], [1.32, 7.5, 19.03], [2.65, 9.26, 19.62], [1.33, 11.03, 20.21], [0.0, 6.93, 20.8], [3.98, 8.7, 21.4], [0.0, 10.46, 21.99], [1.33, 6.36, 22.58], [2.65, 8.13, 23.17], [1.32, 9.9, 23.76], [2.67, 11.65, 24.37], [4.0, 7.6, 24.91], [0.02, 9.35, 25.55], [3.99, 11.1, 26.18], [2.58, 7.08, 26.6], [1.28, 8.78, 27.35], [2.67, 10.46, 27.93], [3.97, 6.52, 28.3], [0.2, 7.9, 29.29], [4.2, 9.97, 29.64], [4.75, 9.95, 52.82], [0.61, 0.17, 53.56], [1.77, 0.17, 51.38], [3.07, 9.94, 51.21], [4.35, 9.95, 49.24], [0.45, 0.17, 49.3], [1.77, 0.17, 47.28], [3.06, 9.95, 47.28], [4.33, 9.97, 45.29], [0.41, 0.19, 45.29], [1.77, 0.17, 43.29], [3.06, 9.95, 43.29], [4.33, 9.97, 41.3], [0.41, 0.19, 41.3], [1.77, 0.17, 39.31], [3.06, 9.95, 39.3], [4.33, 9.97, 37.31], [0.41, 0.19, 37.31], [1.75, 0.18, 35.28], [3.06, 9.98, 35.31], [4.29, 9.91, 33.3], [0.39, 0.14, 33.22], [1.84, 0.25, 31.29], [2.88, 9.84, 31.32], [4.75, 6.04, 52.82], [0.61, 7.99, 53.56], [1.77, 7.99, 51.38], [3.07, 6.03, 51.21], [4.35, 6.04, 49.24], [0.45, 7.99, 49.3], [1.77, 7.99, 47.28], [3.06, 6.04, 47.28], [4.33, 6.06, 45.29], [0.41, 8.01, 45.29], [1.77, 7.99, 43.29], [3.06, 6.04, 43.29], [4.33, 6.06, 41.3], [0.41, 8.01, 41.3], [1.77, 7.99, 39.31], [3.06, 6.04, 39.3], [4.33, 6.06, 37.31], [0.41, 8.01, 37.31], [1.76, 8.03, 35.32], [3.02, 6.06, 35.4], [4.26, 6.11, 33.44], [0.42, 8.01, 33.32], [1.66, 7.71, 31.25], [3.31, 6.08, 31.37], [4.75, 2.13, 52.82], [0.61, 4.08, 53.56], [1.77, 4.08, 51.38], [3.07, 2.12, 51.21], [4.35, 2.13, 49.24], [0.45, 4.08, 49.3], [1.77, 4.08, 47.28], [3.06, 2.13, 47.28], [4.33, 2.15, 45.29], [0.41, 4.1, 45.29], [1.77, 4.08, 43.29], [3.06, 2.13, 43.29], [4.33, 2.15, 41.3], [0.41, 4.1, 41.3], [1.77, 4.08, 39.31], [3.06, 2.13, 39.3], [4.33, 2.15, 37.31], [0.41, 4.1, 37.31], [1.77, 4.09, 35.33], [3.08, 2.13, 35.29], [4.43, 2.16, 33.33], [0.4, 4.17, 33.38], [1.96, 4.26, 31.56], [3.14, 2.18, 31.33]], "relaxed_positions_A": [[2.58, 6.13, 7.47], [3.66, 1.56, 6.92], [5.0, 2.85, 8.12], [4.07, 4.95, 8.42], [2.74, 0.96, 8.88], [1.36, 2.68, 9.58], [2.65, 4.49, 10.17], [3.97, 0.38, 10.75], [0.0, 2.14, 11.33], [3.98, 3.9, 11.93], [0.0, 5.66, 12.52], [1.33, 1.56, 13.11], [2.65, 3.33, 13.71], [1.32, 5.1, 14.3], [0.0, 1.0, 14.89], [3.98, 2.77, 15.48], [0.0, 4.53, 16.07], [1.33, 0.43, 16.66], [2.65, 2.2, 17.25], [1.33, 3.96, 17.84], [2.65, 5.73, 18.44], [3.98, 1.63, 19.03], [0.0, 3.4, 19.62], [3.98, 5.17, 20.21], [2.65, 1.07, 20.8], [1.33, 2.83, 21.4], [2.65, 4.6, 21.99], [3.98, 0.5, 22.58], [0.0, 2.27, 23.17], [3.98, 4.03, 23.76], [5.3, 5.81, 24.33], [1.3, 1.65, 24.99], [2.61, 3.43, 25.49], [1.35, 5.23, 26.06], [0.07, 1.07, 26.87], [3.99, 2.87, 27.21], [5.21, 4.77, 27.76], [1.42, 0.5, 28.73], [2.74, 2.42, 29.03], [0.97, 3.8, 29.5], [5.23, 0.27, 7.47], [1.01, 7.43, 6.92], [2.35, 8.72, 8.12], [1.42, 10.82, 8.42], [0.09, 6.82, 8.88], [4.01, 8.55, 9.58], [5.3, 10.35, 10.17], [1.32, 6.25, 10.75], [2.65, 8.0, 11.33], [1.33, 9.76, 11.93], [2.65, 11.53, 12.52], [3.98, 7.43, 13.11], [0.0, 9.2, 13.71], [3.98, 10.96, 14.3], [2.65, 6.86, 14.89], [1.33, 8.63, 15.48], [2.65, 10.4, 16.07], [3.98, 6.3, 16.66], [0.0, 8.06, 17.25], [3.98, 9.83, 17.84], [0.0, 11.6, 18.44], [1.32, 7.5, 19.03], [2.65, 9.26, 19.62], [1.33, 11.03, 20.21], [0.0, 6.93, 20.8], [3.98, 8.7, 21.4], [0.0, 10.46, 21.99], [1.33, 6.36, 22.58], [2.65, 8.13, 23.17], [1.32, 9.9, 23.76], [2.67, 11.65, 24.37], [4.0, 7.6, 24.91], [0.02, 9.34, 25.55], [3.99, 11.1, 26.18], [2.58, 7.07, 26.61], [1.28, 8.78, 27.35], [2.67, 10.46, 27.93], [3.97, 6.51, 28.3], [0.21, 7.9, 29.28], [4.21, 9.98, 29.66], [4.74, 9.95, 52.84], [0.6, 0.18, 53.58], [1.75, 0.17, 51.4], [3.06, 9.95, 51.24], [4.34, 9.95, 49.26], [0.43, 0.18, 49.32], [1.75, 0.17, 47.3], [3.05, 9.95, 47.3], [4.32, 9.97, 45.31], [0.4, 0.2, 45.31], [1.75, 0.17, 43.31], [3.05, 9.95, 43.31], [4.32, 9.97, 41.32], [0.4, 0.2, 41.32], [1.75, 0.17, 39.33], [3.05, 9.95, 39.33], [4.32, 9.97, 37.33], [0.4, 0.2, 37.33], [1.75, 0.18, 35.3], [3.06, 9.97, 35.33], [4.28, 9.92, 33.31], [0.39, 0.14, 33.24], [1.83, 0.24, 31.29], [2.88, 9.84, 31.33], [4.74, 6.04, 52.84], [0.6, 8.0, 53.58], [1.75, 7.99, 51.4], [3.06, 6.04, 51.24], [4.34, 6.04, 49.26], [0.43, 8.0, 49.32], [1.75, 7.99, 47.3], [3.05, 6.04, 47.3], [4.32, 6.06, 45.31], [0.4, 8.02, 45.31], [1.75, 7.99, 43.31], [3.05, 6.04, 43.31], [4.32, 6.06, 41.32], [0.4, 8.02, 41.32], [1.75, 7.99, 39.33], [3.05, 6.04, 39.33], [4.32, 6.06, 37.33], [0.4, 8.02, 37.33], [1.74, 8.03, 35.34], [3.01, 6.07, 35.42], [4.24, 6.12, 33.45], [0.42, 8.01, 33.33], [1.66, 7.71, 31.24], [3.32, 6.08, 31.37], [4.74, 2.13, 52.84], [0.6, 4.09, 53.58], [1.75, 4.08, 51.4], [3.06, 2.13, 51.24], [4.34, 2.13, 49.26], [0.43, 4.09, 49.32], [1.75, 4.08, 47.3], [3.05, 2.13, 47.3], [4.32, 2.15, 45.31], [0.4, 4.11, 45.31], [1.75, 4.08, 43.31], [3.05, 2.13, 43.31], [4.32, 2.15, 41.32], [0.4, 4.11, 41.32], [1.75, 4.08, 39.33], [3.05, 2.13, 39.33], [4.32, 2.15, 37.33], [0.4, 4.11, 37.33], [1.76, 4.09, 35.35], [3.07, 2.13, 35.3], [4.42, 2.16, 33.35], [0.39, 4.17, 33.39], [1.95, 4.26, 31.57], [3.12, 2.18, 31.35]], "largest_force_eV_per_A": 0.015}, "run_times": ["structure search with the learned potential PET-MAD and D3 (152 atoms): 853 s on 16 vCPUs (AMD EPYC).", "r²SCAN+rVV10 potentials and edges of a bulk crystal in our DFT code, 2 runs (4 to 8 atoms): 7 s each on 16 vCPUs (AMD EPYC, Intel Xeon).", "HSE06 band edges of a bulk crystal in our DFT code, 2 runs (4 to 8 atoms): 6 to 11 s each on 16 vCPUs (AMD EPYC).", "r²SCAN+rVV10 relaxation of a slab in our DFT code, 7 runs (72 to 152 atoms): 75 to 447 s each on 16 vCPUs (AMD EPYC).", "r²SCAN+rVV10 single point of a slab in our DFT code, 7 runs (72 to 152 atoms): 46 to 238 s each on 16 vCPUs (AMD EPYC, Intel Xeon)."]}